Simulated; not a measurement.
{"subject": "Diffusion of N along the Σ5 (310)[001] symmetric tilt boundary of Ta (bcc)", "series": ["Solutes and the host's own atoms diffusing along the Σ5 (310)[001] symmetric tilt boundary of Ta (bcc), in which the moving element changes", "Diffusion of N along grain boundaries of Ta (bcc), in which the boundary changes", "Diffusion of N along the Σ5 (310)[001] symmetric tilt boundary of metals, in which the host changes"], "method": "Plane-wave PAW r²SCAN, at a cutoff of 510 eV, with no spin–orbit coupling, zero-point energy, tunnelling or entropy. The periodic cell has 152 sites and one defect, 9.9 Å from its images. Its size is fixed, as are the atoms at its second boundary, 13.5 Å away. The perfect crystal's cell has 128 sites, and meshes that are about as dense. A learned potential proposed the defect's forms and the hops between them, some of several atoms at once, within about 4.5 Å of the boundary. An optimiser of ours then relaxed on r²SCAN's forces the forms that might be lowest, and the forms and saddles of the lowest routes, aiming at 0.03 eV/Å, on 4 k-points and with a Gaussian smearing of 0.25 eV. Those runs had no spin. Hops in which atoms pass from site to site in a ring round the cell were left out. Each relaxed hop was traced from end to end, in steps that move no atom by more than about 1 Å, so a short one may have no points but its ends and its top. No frequencies were calculated. Each energy is a single point on 21 k-points, with a search for lower electronic states, extrapolated from a smearing of 0.15 eV. There the program solves a few k-points and interpolates to the rest, and the search's trials take a coarser mesh. The other methods are such single points on r²SCAN's deciding structures, on 21 k-points, scaled to their own volume of Ta: PBEsol (480 eV, lengths × 0.9924) and RPBE (480 eV, lengths × 1.0104). Lengths, charges and moments are r²SCAN's. A route is a chain of hops that carries N on without end, at least partly along the named direction, and its migration barrier is its highest point over that defect's lowest form. Each activation energy counts from the lowest state in its own cell, so where the boundary binds the mover it can have a higher one than the crystal and still carry more. An activation energy adds the cost of forming that defect from the lowest state of N in the same cell, with the host's atoms taken from or given to the perfect crystal. N was made to travel only as an interstitial.", "known_errors": "In random cases without a gap, a second search, twice as hard and on another potential, changed the easiest direction's value by 0.03 eV on average (2% of the mean value), and by over 0.1 eV in 4 of 32, and the other direction's by 0.02 eV on average (1% of the mean value), and by over 0.1 eV in 3 of 32. In tests, mostly of metals' grain boundaries, a new search in a cell of about twice the area changed the easiest direction's value by 0.15 eV on average (8% of the mean value), and by over 0.1 eV in 7 of 12, and the other direction's by 0.13 eV on average (6% of the mean value), and by over 0.1 eV in 3 of 11. One ordered boundary or interface at 0 K isn't a real one, which is more disordered and has many routes.", "lab_check": "This sort missed its lab check, of activation energies in metals. Differences between guests in one metal were off by 0.41 eV, or 148% of their measured size. Differences between metals' self-diffusion were off by 0.50 eV, or 54% of their measured size. Most guests' measurements are of the triple product, which includes segregation, and were compared with the route's top over the guest in the perfect crystal. The median of three of our higher-energy boundaries stood for a polycrystal. Each was taken in its easiest direction, though a real polycrystal needs the harder ones too.", "clean_boundary": {"method": "r²SCAN", "crystal": "bcc", "sigma": 5, "disorientation_deg": 36.87, "energy_J_m2": 1.425, "excess_volume_A": 0.3, "work_of_separation_J_m2": 4.27, "roomiest_hole_radius_A": 2.14, "roomiest_hole_radius_in_the_bulk_A": 1.85, "repeat_in_coincidence_cells": 3, "found_by": "A search of 6,943 trials on interatomic potentials, ranked by the learned PET-MAD, varied the grains' slide, the boundary's number of atoms and its repeat, at the crystal's composition. r²SCAN relaxed the lowest candidates, and this is the lowest of those that ended soundly, or the simplest that ties with it. Another form lies within 3% of its energy.", "parted_faces": "That work of separation is to the faces that its cut leaves. "}, "in_the_perfect_crystal": [{"defect": "N on a site", "searched": {"PET-MAD": {"starts": 5, "forms": 1}, "r²SCAN": {"forms": 1}}, "forms": [{"form": "A", "N": {"neighbours_A": {"Ta": [2.11, 2.12, 2.12, 2.12, 2.12]}, "next_atom_beyond_those_A": 3.71, "Voronoi_volume_A3": 13.1, "from_the_nearest_Ta_site_A": 1.59, "Bader_charge_e": -1.74}, "over_the_lowest_form_eV": {"r²SCAN": 0.0}}], "lowest_form_over_the_lowest_state_of_N_here_eV": {"r²SCAN": 2.77, "PBEsol": 2.74, "RPBE": 2.51}}, {"defect": "N as an interstitial", "searched": {"PET-MAD": {"starts": 18, "forms": 1, "paths": 9}, "r²SCAN": {"forms": 1, "paths": 1}}, "forms": [{"form": "A", "N": {"neighbours_A": {"Ta": [2.02, 2.02, 2.22, 2.23, 2.23, 2.23]}, "next_atom_beyond_those_A": 3.7, "Voronoi_volume_A3": 10.0, "Bader_charge_e": -1.84}, "over_the_lowest_form_eV": {"r²SCAN": 0.0}}], "lowest_form_over_the_lowest_state_of_N_here_eV": {"r²SCAN": 0.0, "PBEsol": 0.0, "RPBE": 0.0}, "main_hops": [{"hop": 1, "between_forms": ["A", "A"], "atoms_that_move_A": [["N", 1.65]], "N_at_the_top": {"neighbours_A": {"Ta": [2.01, 2.01, 2.01, 2.01]}, "next_atom_beyond_those_A": 3.04, "Voronoi_volume_A3": 11.3, "Bader_charge_e": -1.7}, "top_over_its_two_ends_eV": {"r²SCAN": [1.55, 1.55]}, "top_over_the_lowest_form_eV": {"r²SCAN": 1.55}}], "lowest_route_in_any_direction": {"hops_in_a_repeat": 2, "repeat_A": 3.3, "highest_hop": 1, "migration_barrier_eV": {"r²SCAN": 1.55, "PBEsol": 1.55, "RPBE": 1.39}}}], "at_the_boundary": [{"defect": "N on a site", "searched": {"PET-MAD": {"starts": 29, "forms": 12}, "r²SCAN": {"forms": 2}}, "forms": [{"form": "A", "N": {"height_A": 2.36, "neighbours_A": {"Ta": [2.11, 2.12, 2.17, 2.2, 2.2, 2.21]}, "next_atom_beyond_those_A": 3.53, "Voronoi_volume_A3": 10.3, "from_the_nearest_Ta_site_A": 1.59, "Bader_charge_e": -1.84}, "over_the_lowest_form_eV": {"r²SCAN": 0.0}}], "lowest_form_over_the_lowest_state_of_N_here_eV": {"r²SCAN": 1.18, "PBEsol": 0.93, "RPBE": 1.06}}, {"defect": "N as an interstitial", "searched": {"PET-MAD": {"starts": 150, "forms": 43, "paths": 584}, "r²SCAN": {"forms": 6, "paths": 3, "further_tops_looked_at": 7}}, "forms": [{"form": "A", "N": {"height_A": 4.56, "neighbours_A": {"Ta": [2.09, 2.09, 2.19, 2.19, 2.23, 2.23]}, "next_atom_beyond_those_A": 3.61, "Voronoi_volume_A3": 10.3, "Bader_charge_e": -1.83}, "over_the_lowest_form_eV": {"r²SCAN": 0.0}}, {"form": "B", "N": {"height_A": 1.3, "neighbours_A": {"Ta": [2.14, 2.14, 2.14, 2.16, 2.2, 2.24]}, "next_atom_beyond_those_A": 3.52, "Voronoi_volume_A3": 10.4, "Bader_charge_e": -1.83}, "over_the_lowest_form_eV": {"r²SCAN": 0.13}}, {"form": "C", "N": {"height_A": 0.59, "neighbours_A": {"Ta": [2.08, 2.1, 2.2, 2.23, 2.24, 2.24]}, "next_atom_beyond_those_A": 3.4, "Voronoi_volume_A3": 10.4, "Bader_charge_e": -1.81}, "over_the_lowest_form_eV": {"r²SCAN": 0.44}}, {"form": "D", "N": {"height_A": 0.04, "neighbours_A": {"Ta": [2.07, 2.08, 2.17, 2.26, 2.33, 2.33]}, "next_atom_beyond_those_A": 3.52, "Voronoi_volume_A3": 11.1, "Bader_charge_e": -1.8}, "over_the_lowest_form_eV": {"r²SCAN": 0.78}}], "lowest_form_over_the_lowest_state_of_N_here_eV": {"r²SCAN": 0.0, "PBEsol": 0.0, "RPBE": 0.0}, "main_hops": [{"hop": 1, "between_forms": ["C", "B"], "atoms_that_move_A": [["N", 1.57]], "N_at_the_top": {"height_A": 1.02, "neighbours_A": {"Ta": [2.11, 2.12, 2.14, 2.17]}, "next_atom_beyond_those_A": 2.51, "Voronoi_volume_A3": 11.4, "Bader_charge_e": -1.69}, "top_over_its_two_ends_eV": {"r²SCAN": [0.79, 1.09]}, "top_over_the_lowest_form_eV": {"r²SCAN": 1.22}}, {"hop": 2, "between_forms": ["B", "D"], "atoms_that_move_A": [["N", 2.06]], "N_at_the_top": {"height_A": 0.45, "neighbours_A": {"Ta": [2.04, 2.09, 2.28, 2.38]}, "next_atom_beyond_those_A": 2.61, "Voronoi_volume_A3": 11.9, "Bader_charge_e": -1.68}, "top_over_its_two_ends_eV": {"r²SCAN": [1.11, 0.47]}, "top_over_the_lowest_form_eV": {"r²SCAN": 1.24}}, {"hop": 3, "between_forms": ["C", "D"], "atoms_that_move_A": [["N", 2.4]], "N_at_the_top": {"height_A": 0.29, "neighbours_A": {"Ta": [2.0, 2.01, 2.04, 2.12]}, "next_atom_beyond_those_A": 2.92, "Voronoi_volume_A3": 12.7, "Bader_charge_e": -1.68}, "top_over_its_two_ends_eV": {"r²SCAN": [0.96, 0.62]}, "top_over_the_lowest_form_eV": {"r²SCAN": 1.4}}], "lowest_route_along_[001]": {"hops_in_a_repeat": 6, "repeat_A": {"[001]": 1.65, "[1-30]": 5.23}, "highest_hop": 3, "migration_barrier_eV": {"r²SCAN": 1.4, "PBEsol": 1.31, "RPBE": 1.2}}, "lowest_route_along_[1-30]": {"hops_in_a_repeat": 6, "repeat_A": {"[001]": 1.65, "[1-30]": 5.23}, "highest_hop": 3, "migration_barrier_eV": {"r²SCAN": 1.4, "PBEsol": 1.31, "RPBE": 1.2}}}], "result": {"in the perfect crystal": {"carried_in_r²SCAN_by": "N as an interstitial", "activation_energy_eV": {"r²SCAN": 1.55, "PBEsol": 1.55, "RPBE": 1.39}}, "along [001]": {"carried_in_r²SCAN_by": "N as an interstitial", "activation_energy_eV": {"r²SCAN": 1.4, "PBEsol": 1.31, "RPBE": 1.2}}, "along [1-30]": {"carried_in_r²SCAN_by": "N as an interstitial", "activation_energy_eV": {"r²SCAN": 1.4, "PBEsol": 1.31, "RPBE": 1.2}}, "segregation_energy_eV_negative_if_bound": {"r²SCAN": -0.52, "PBEsol": -0.53, "RPBE": -0.51}, "easiest_top_over_the_lowest_state_in_the_perfect_crystal_eV": {"r²SCAN": 0.87, "PBEsol": 0.79, "RPBE": 0.7}, "easiest_direction_less_the_perfect_crystal_eV": {"r²SCAN": -0.15, "PBEsol": -0.24, "RPBE": -0.19}, "agreement": "The methods agree on the sign. In r²SCAN, PBEsol and RPBE the activation energy is lower along the boundary. They span 0.09 eV, or 38% of the largest.", "with_the_segregation_energy_counted": {"about": "That difference plus the segregation energy is the change in the activation energy of the flux of N, while it's dilute and in equilibrium with the perfect crystal. A strongly bound one soon fills its sites, and then gains less.", "easiest_direction_less_the_perfect_crystal_eV": {"r²SCAN": -0.67, "PBEsol": -0.77, "RPBE": -0.69}, "agreement": "The methods agree on the sign. In r²SCAN, PBEsol and RPBE that flux has a lower activation energy along the boundary. They span 0.10 eV, or 13% of the largest."}, "log10_rates": {"about": "The common logarithm of (kT/h) exp(−E/kT), per second, with that activation energy as E. The prefactor is assumed, and entropies and correlation are left out, so it may be off by a few powers of ten.", "at_100_C": {"easiest direction": {"r²SCAN": -6.0, "PBEsol": -4.8, "RPBE": -3.3, "spread": 2.7}, "perfect crystal": {"r²SCAN": -8.0, "PBEsol": -8.0, "RPBE": -5.9, "spread": 2.1}}, "at_400_C": {"easiest direction": {"r²SCAN": 2.7, "PBEsol": 3.3, "RPBE": 4.2, "spread": 1.5}, "perfect crystal": {"r²SCAN": 1.5, "PBEsol": 1.5, "RPBE": 2.7, "spread": 1.2}}}}, "structures": {"of": "N as an interstitial, at the boundary, relaxed in r²SCAN", "cell_A": [[9.9145, 0.0, 0.0], [-3.3048, 10.4508, 0.0], [0.0, 0.0, 27.0863]], "boundary_at_z_A": 13.54, "symbols": "Ta Ta Ta Ta Ta Ta Ta Ta Ta Ta Ta Ta Ta Ta Ta Ta Ta Ta Ta Ta Ta Ta Ta Ta Ta Ta Ta Ta Ta Ta Ta Ta Ta Ta Ta Ta Ta Ta Ta Ta Ta Ta Ta Ta Ta Ta Ta Ta Ta Ta Ta Ta Ta Ta Ta Ta Ta Ta Ta Ta Ta Ta Ta Ta Ta Ta Ta Ta Ta Ta Ta Ta Ta Ta Ta Ta Ta Ta Ta Ta Ta Ta Ta Ta Ta Ta Ta Ta Ta Ta Ta Ta Ta Ta Ta Ta Ta Ta Ta Ta Ta Ta Ta Ta Ta Ta Ta Ta Ta Ta Ta Ta Ta Ta Ta Ta Ta Ta Ta Ta Ta Ta Ta Ta Ta Ta Ta Ta Ta Ta Ta Ta Ta Ta Ta Ta Ta Ta Ta Ta Ta Ta Ta Ta Ta Ta Ta Ta Ta Ta Ta Ta N", "lowest_form_A": [[3.7, 8.57, 0.0], [7.23, 5.45, 0.76], [2.65, 3.88, 0.76], [0.13, 5.2, 1.03], [0.39, 2.35, 1.96], [2.46, 6.86, 2.0], [3.29, 4.25, 25.09], [-0.44, 4.96, 25.13], [0.96, 2.58, 26.05], [1.83, 6.49, 26.32], [6.4, 8.06, 26.33], [4.52, 5.96, 27.08], [2.05, 13.8, 0.0], [5.58, 10.67, 0.76], [1.0, 9.1, 0.76], [-1.52, 10.42, 1.03], [-1.26, 7.58, 1.96], [0.81, 12.08, 2.0], [1.63, 9.47, 25.09], [-2.09, 10.19, 25.13], [-0.7, 7.81, 26.05], [0.17, 11.71, 26.32], [4.75, 13.28, 26.33], [2.87, 11.18, 27.08], [5.47, 7.63, 2.05], [5.13, 4.54, 2.75], [-1.29, 4.45, 3.17], [2.1, 4.33, 3.29], [6.99, 6.5, 4.12], [0.4, 6.5, 4.13], [3.8, 6.54, 4.29], [5.36, 8.63, 5.15], [3.82, 3.36, 5.16], [0.35, 3.36, 5.18], [0.38, 0.2, 6.2], [5.39, 5.49, 6.26], [2.04, 5.44, 6.26], [3.75, 7.57, 7.31], [2.05, 2.25, 7.01], [7.03, 7.55, 7.32], [7.06, 4.47, 8.33], [3.61, 4.4, 8.35], [0.5, 4.34, 8.44], [2.0, 6.53, 9.33], [5.39, 6.54, 9.45], [0.5, 1.38, 9.39], [5.37, 3.56, 10.3], [7.09, 8.63, 10.37], [2.37, 3.35, 11.0], [0.33, 5.45, 11.54], [3.39, 6.18, 11.59], [7.05, 5.51, 11.63], [5.66, 7.96, 12.54], [4.8, 3.93, 12.88], [0.18, 2.46, 12.83], [2.11, 4.55, 13.66], [2.87, 1.91, 13.62], [-0.61, 5.05, 14.34], [3.98, 6.69, 14.34], [6.48, 5.33, 14.6], [6.23, 8.12, 15.54], [4.21, 3.55, 15.61], [1.09, 2.83, 15.63], [1.44, 5.97, 16.35], [7.89, 6.02, 16.74], [4.49, 6.13, 16.87], [-0.4, 3.95, 17.66], [6.2, 3.96, 17.7], [2.79, 3.93, 17.82], [1.23, 1.81, 18.7], [2.82, 7.12, 18.79], [6.21, 7.12, 18.8], [6.18, 10.2, 19.79], [1.22, 4.96, 19.79], [4.56, 5.0, 19.82], [2.85, 2.86, 20.83], [4.55, 8.12, 20.86], [-0.42, 2.89, 20.86], [-0.45, 5.97, 21.86], [2.95, 5.97, 21.87], [6.18, 6.05, 21.96], [4.62, 3.94, 22.81], [1.24, 3.91, 22.97], [6.16, 9.14, 22.99], [1.27, 6.94, 23.78], [-0.46, 1.85, 23.92], [4.3, 7.16, 24.34], [6.3, 5.03, 25.04], [3.82, 12.85, 2.05], [3.48, 9.76, 2.74], [-2.94, 9.66, 3.17], [0.46, 9.54, 3.3], [5.33, 11.72, 4.09], [-1.24, 11.73, 4.11], [2.15, 11.74, 4.27], [3.72, 13.87, 5.14], [2.12, 8.56, 5.24], [-1.26, 8.54, 5.24], [-1.24, 5.48, 6.26], [3.73, 10.71, 6.25], [0.43, 10.63, 6.24], [2.11, 12.82, 7.27], [0.42, 7.53, 7.33], [5.37, 12.78, 7.31], [5.4, 9.71, 8.31], [2.01, 9.69, 8.33], [-1.21, 9.62, 8.39], [0.3, 11.83, 9.2], [3.71, 11.76, 9.45], [-1.2, 6.54, 9.48], [3.72, 8.72, 10.24], [5.4, 13.85, 10.41], [0.63, 8.56, 10.78], [-1.37, 10.71, 11.52], [1.56, 11.52, 11.56], [5.44, 10.72, 11.58], [3.98, 13.0, 12.52], [3.11, 9.29, 12.74], [-1.44, 7.63, 12.79], [0.39, 9.73, 13.53], [1.27, 7.15, 13.55], [-2.3, 10.25, 14.31], [2.25, 11.76, 14.32], [4.81, 10.49, 14.58], [4.51, 13.36, 15.49], [2.45, 8.88, 15.53], [-0.53, 8.06, 15.6], [-0.19, 11.13, 16.31], [6.2, 11.24, 16.74], [2.84, 11.38, 16.87], [-2.05, 9.18, 17.67], [4.53, 9.17, 17.68], [1.15, 9.15, 17.85], [-0.41, 7.04, 18.7], [1.17, 12.34, 18.78], [4.56, 12.34, 18.8], [4.54, 15.43, 19.8], [-0.44, 10.19, 19.8], [2.92, 10.23, 19.82], [1.2, 8.08, 20.83], [2.9, 13.35, 20.86], [-2.07, 8.11, 20.86], [-2.1, 11.2, 21.86], [1.29, 11.2, 21.87], [4.53, 11.28, 21.96], [2.97, 9.16, 22.81], [-0.42, 9.14, 22.97], [4.51, 14.36, 22.99], [-0.38, 12.17, 23.78], [-2.11, 7.07, 23.92], [2.65, 12.38, 24.34], [4.64, 10.25, 25.04], [2.06, 2.92, 8.98]], "top_of_the_easiest_route_A": [[3.7, 8.57, 0.0], [7.23, 5.45, 0.76], [2.65, 3.88, 0.76], [0.13, 5.2, 1.03], [0.39, 2.35, 1.96], [2.46, 6.86, 2.0], [3.29, 4.25, 25.09], [-0.44, 4.96, 25.13], [0.96, 2.58, 26.05], [1.83, 6.49, 26.32], [6.4, 8.06, 26.33], [4.52, 5.96, 27.08], [2.05, 13.8, 0.0], [5.58, 10.67, 0.76], [1.0, 9.1, 0.76], [-1.52, 10.42, 1.03], [-1.26, 7.58, 1.96], [0.81, 12.08, 2.0], [1.63, 9.47, 25.09], [-2.09, 10.19, 25.13], [-0.7, 7.81, 26.05], [0.17, 11.71, 26.32], [4.75, 13.28, 26.33], [2.87, 11.18, 27.08], [5.47, 7.63, 2.05], [5.13, 4.54, 2.75], [-1.28, 4.45, 3.17], [2.11, 4.32, 3.3], [7.0, 6.51, 4.1], [0.42, 6.51, 4.12], [3.8, 6.53, 4.27], [5.37, 8.64, 5.13], [3.78, 3.34, 5.22], [0.39, 3.34, 5.24], [0.42, 0.25, 6.22], [5.4, 5.48, 6.22], [2.05, 5.44, 6.26], [3.76, 7.59, 7.26], [2.05, 2.33, 7.28], [7.04, 7.56, 7.29], [7.06, 4.46, 8.3], [3.67, 4.46, 8.29], [0.42, 4.38, 8.42], [2.04, 6.5, 9.29], [5.39, 6.53, 9.35], [0.46, 1.31, 9.41], [5.29, 3.45, 10.21], [7.09, 8.57, 10.34], [2.33, 3.24, 10.83], [0.46, 5.38, 11.4], [3.5, 6.08, 11.52], [6.96, 5.37, 11.48], [5.68, 7.99, 12.56], [4.76, 3.81, 12.81], [0.15, 2.4, 12.84], [2.09, 4.5, 13.55], [2.84, 1.85, 13.59], [-0.64, 5.06, 14.28], [3.97, 6.58, 14.29], [6.36, 5.14, 14.6], [6.19, 8.11, 15.57], [4.08, 3.55, 15.6], [1.1, 2.85, 15.62], [1.47, 5.92, 16.29], [7.85, 6.0, 16.72], [4.45, 6.13, 16.86], [-0.41, 3.95, 17.65], [6.16, 3.94, 17.68], [2.78, 3.92, 17.86], [1.22, 1.79, 18.69], [2.81, 7.11, 18.79], [6.21, 7.1, 18.79], [6.19, 10.2, 19.79], [1.2, 4.96, 19.8], [4.56, 5.0, 19.83], [2.85, 2.85, 20.83], [4.55, 8.12, 20.86], [-0.43, 2.88, 20.86], [-0.45, 5.97, 21.85], [2.94, 5.97, 21.87], [6.18, 6.05, 21.95], [4.62, 3.93, 22.81], [1.23, 3.91, 22.97], [6.16, 9.13, 22.99], [1.27, 6.94, 23.78], [-0.46, 1.84, 23.92], [4.3, 7.16, 24.34], [6.3, 5.03, 25.04], [3.82, 12.86, 2.05], [3.48, 9.76, 2.74], [-2.93, 9.67, 3.17], [0.46, 9.55, 3.3], [5.34, 11.73, 4.1], [-1.24, 11.74, 4.12], [2.15, 11.76, 4.28], [3.72, 13.87, 5.14], [2.13, 8.56, 5.22], [-1.25, 8.56, 5.23], [-1.22, 5.48, 6.24], [3.74, 10.71, 6.23], [0.39, 10.67, 6.26], [2.11, 12.81, 7.26], [0.43, 7.54, 7.3], [5.37, 12.77, 7.31], [5.41, 9.7, 8.29], [2.02, 9.68, 8.31], [-1.21, 9.6, 8.38], [0.33, 11.72, 9.22], [3.71, 11.72, 9.42], [-1.19, 6.5, 9.44], [3.73, 8.67, 10.23], [5.39, 13.8, 10.4], [0.68, 8.55, 10.73], [-1.36, 10.64, 11.5], [1.57, 11.42, 11.55], [5.46, 10.66, 11.56], [3.94, 12.86, 12.47], [3.14, 9.26, 12.75], [-1.35, 7.67, 12.7], [0.44, 9.72, 13.56], [1.3, 7.12, 13.5], [-2.28, 10.18, 14.32], [2.24, 11.78, 14.36], [4.81, 10.5, 14.56], [4.54, 13.34, 15.49], [2.51, 8.82, 15.54], [-0.48, 8.05, 15.62], [-0.21, 11.12, 16.33], [6.22, 11.23, 16.72], [2.86, 11.34, 16.88], [-2.06, 9.16, 17.66], [4.54, 9.17, 17.69], [1.16, 9.14, 17.83], [-0.42, 7.03, 18.69], [1.16, 12.33, 18.78], [4.56, 12.33, 18.79], [4.53, 15.42, 19.78], [-0.44, 10.18, 19.79], [2.91, 10.22, 19.82], [1.2, 8.08, 20.83], [2.89, 13.34, 20.85], [-2.07, 8.11, 20.85], [-2.1, 11.19, 21.85], [1.29, 11.2, 21.86], [4.53, 11.28, 21.96], [2.96, 9.16, 22.81], [-0.42, 9.13, 22.97], [4.51, 14.36, 22.99], [-0.38, 12.17, 23.78], [-2.11, 7.07, 23.92], [2.64, 12.38, 24.34], [4.64, 10.25, 25.04], [7.66, 5.96, 13.26]]}, "run_times": ["search for forms and paths on the learned potential PET-MAD, 13 runs (128 to 153 atoms): 2 to 2,079 s each on 8 vCPUs (AMD EPYC, Intel Xeon).", "search for forms and paths on the learned potential PET-MAD (153 atoms): 3,327 s on 16 vCPUs (AMD EPYC).", "r²SCAN relaxations of forms, paths and saddles in the DFT code, 19 runs (128 to 153 atoms): 311 to 8,955 s each on 16 vCPUs (AMD EPYC, Intel Xeon).", "r²SCAN single point, with a search for lower electronic states, in the DFT code, 13 runs (128 to 153 atoms): 52 to 110 s each on one H100.", "PBEsol stresses of the perfect crystal, for its lattice, in the DFT code (1 atoms): 38 s on 16 vCPUs (Intel Xeon).", "PBEsol single point, with a search for lower electronic states, in the DFT code, 8 runs (128 to 153 atoms): 18 to 46 s each on one H100.", "RPBE stresses of the perfect crystal, for its lattice, in the DFT code (1 atoms): 9 s on 16 vCPUs (Intel Xeon).", "RPBE single point, with a search for lower electronic states, in the DFT code, 8 runs (128 to 153 atoms): 19 to 52 s each on one H100.", "r²SCAN relaxations of forms, paths and saddles in the DFT code, in which at least one calculation stopped for want of memory, 3 runs: 524 to 767 s each on 8 vCPUs (Intel Xeon)."]}